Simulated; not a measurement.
{"series": "Thermal ALD on C49-TiSi₂(021) with SiH4", "what_changes": "the metal's precursor", "about": "These values are gathered from the members' own records, and the series may have further members that aren't given here. A pair of members is compared in the methods that have both. The methods disagree on it if two put it in opposite orders, each by more than any stated margin, and it's otherwise too close to tell if one is within that margin. Signs are counted likewise. A percentage is null where the mean size is within the margin. Agreement between methods doesn't show that they're right.", "quantities": [{"quantity": "the lowest temperature at which the film grows, limited or not, in K", "methods_and_checks": ["Our own mean-field simulations of thermal ALD on one face of the film, every 25 °C from 50 to 650 °C, with rate constants from plane-wave DFT: rev-vdW-DF2's structures and vibrations, and each functional's single points. The model has only the film's own surface and buries free carbon only where a quantity says so, so it can miss the decomposition that ends a real window. It assumes that by-products never return, so that an uphill cycle can run, that a dose of Si or B limits itself, and that just one layer of a compound film can react in a cycle, and mixes freely. It also assumes that H and a co-reactant's own species don't crowd the precursor's, though in DFT's layers they do. Many windows rest on that, so a note gives rev-vdW-DF2's value with shared crowding where it differs. Each cycle has its own list of steps, whose choice can change a carbon-bearing precursor's growth hundreds of times, and decide whether there is any. A full layer can jam, since a step's products need their whole size in it, which can give a false lack of growth. Growth counts as the film's where it's near its composition, the precursor doesn't go on depositing with its residues, and no one foreign solid stays favoured, with over one atom a nm² of its foreign elements on the face, through all the doses (in unlimited growth, the precursor's) of the last cycle, or of most of the last ones where they swing. One usually is after some dose, so a real film may be impure. Growth doesn't count as self-limited where a longer dose of the precursor, or of a co-reactant with Al or Zn, was found to raise the deposit steeply, to several layers. All four functionals put every checked deposition from a halide, a carbonyl or RuO4 too far uphill, by about half of its enthalpy's mean size, so a lack of growth, or etching, may be false even where they agree. This model missed our pass mark against published processes (70% of each outcome right, and temperatures within 50 K, better than guessing their median and 75% in order). So did an earlier version, whose cases guided its changes. It ran at its own doses, on flat faces, and is fitted to no case, but wasn't built blind to any. Growth counted, self-limited or not, at any temperature that the paper tried, unless one foreign solid stayed favoured. The figures are rev-vdW-DF2's. Its new cases are too few for a pass. Of 6 processes that grew the metal, it grew it in 3, but all of those are just old cases with one more dose. In 6 that grew an oxide or a nitride, it grew no metal, but nothing else either. For 7 precursors, its temperatures of decomposition were a mean 219 K from the published ones (42% of the absolute temperature; +162 K with its sign), or 120 K (23%; +40 K) if their carbon can become graphite, against 85 K for guessing their median. Many of the published ones are only upper bounds, and one is disputed. On the old cases, which are no test of the changes, it grew the metal in 19 of the 24 that did (RPBE in 4, and rev-vdW-DF2 in 2 if every adsorbate crowds every other), and wrongly in 3 of the 11 that didn't. It was off by 78 K (16%; +58 K) in 18 lowest reported temperatures of growth, against 47 K for guessing, and by 267 K (50%; +255 K) in 8 of decomposition, or 126 K (24%; +37 K) with graphite, against 86 K. Temperatures outside 50 to 650 °C count as those ends, and without graphite 9 of the 15 precursors didn't decompose below 650 °C. Most of the processes that grew the metal burn the ligands of Ru, Rh or Ir, and none confirms the model's growth from a chloride, or of a silicide or an aluminide. The model also missed our pass mark on published processes for Co, Cu, Ni, Pt, W and four nitrides, with no silicide or aluminide among them. They were listed beforehand, but the model was then changed after runs on closely related cycles, and a few weren't calculated. In rev-vdW-DF2 it grew the metal in 13 of 15 that did (7 if every adsorbate crowds every other, and 4 in RPBE), though two of those were only a Cu precursor's own decomposition. The count stayed at 13 until more of nitrogen's steps were added, which made it 14, but that came after these results had been seen, so the gain is no test. It grew the metal in just 2 of 12 more that had been set aside as poorer tests. It grew a conducting nitride in 2 of 10 that did, and only from 450 °C. Of 28 that gave an oxide, another nitride or nothing, it wrongly grew the conductor in 11 (4 with that crowding), and nothing in 14. With O₂ or O₃ as the only co-reactant, all 12 processes of Co, Cu, Ni and W really gave oxides, but it gave the metal in 7. It was off by a mean 122 K (23% of the absolute temperature; +89 K with its sign) in 11 lowest reported temperatures of growth, most of all on the nitrides, against 79 K for guessing their median. In 11 temperatures of decomposition, many only bounds and none on Cu or Ni, it was off by 264 K (51%; +264 K), or 135 K (26%; +84 K) with graphite, against 66 K. Those figures count as 650 °C the 2 that didn't grow below that, and the 7 that didn't decompose (1 with graphite)."], "members": [{"member": "Ti(C6H6)2", "note": "None up to 923 K in rev-vdW-DF2, r²SCAN+rVV10, optB88-vdW and RPBE. The cycles already deposit from 823 K in rev-vdW-DF2 (solid C) and 873 K in r²SCAN+rVV10 (solid C), and only the favouring of that solid keeps this from counting. How much of it would form wasn't calculated. Any metal from the precursor by itself grows at this compound face's rates, though it would soon cover the face, so such growth may be false. The precursor's carbon has no sink in the model's main runs, so any that stays shuts the face, and limits the growth by assumption. A lack of deposition by the precursor alone, or a window's upper end, is therefore no sign that it's stable. In the other limit, if its carbon can also become graphite with no barrier, which may be too easy, the precursor alone first goes on depositing at 400 °C in rev-vdW-DF2."}, {"member": "Ti(CH3)2Cp2", "note": "None up to 923 K in rev-vdW-DF2, r²SCAN+rVV10, optB88-vdW and RPBE. The precursor's carbon has no sink in the model's main runs, so any that stays shuts the face, and limits the growth by assumption. A lack of deposition by the precursor alone, or a window's upper end, is therefore no sign that it's stable. In the other limit, if its carbon can also become graphite with no barrier, which may be too easy, the precursor alone first goes on depositing at 500 °C in rev-vdW-DF2."}, {"member": "Ti(CH3)Cl3", "note": "None up to 923 K in rev-vdW-DF2, r²SCAN+rVV10, optB88-vdW and RPBE. The cycles already deposit from 773 K in rev-vdW-DF2 (solid C) and 823 K in optB88-vdW (solid C), and only the favouring of that solid keeps this from counting. How much of it would form wasn't calculated. The precursor's carbon has no sink in the model's main runs, so any that stays shuts the face, and limits the growth by assumption. A lack of deposition by the precursor alone, or a window's upper end, is therefore no sign that it's stable. In optB88-vdW the equations couldn't be integrated at some temperatures up to 400 °C, which count as giving no growth. Near or below the simulated amounts of CHC*, DFT's layers rebuild the face or react, so their saturation is unsure, and a real face may go on reacting."}, {"member": "Ti(CH3CH(CH3)O)4", "note": "None up to 923 K in rev-vdW-DF2, r²SCAN+rVV10, optB88-vdW and RPBE. Any metal from the precursor by itself grows at this compound face's rates, though it would soon cover the face, so such growth may be false. The precursor's carbon has no sink in the model's main runs, so any that stays shuts the face, and limits the growth by assumption. A lack of deposition by the precursor alone, or a window's upper end, is therefore no sign that it's stable."}, {"member": "Ti(N(CH3)2)2Cl2", "note": "None up to 923 K in rev-vdW-DF2, r²SCAN+rVV10, optB88-vdW and RPBE. Any metal from the precursor by itself grows at this compound face's rates, though it would soon cover the face, so such growth may be false. The precursor's carbon has no sink in the model's main runs, so any that stays shuts the face, and limits the growth by assumption. A lack of deposition by the precursor alone, or a window's upper end, is therefore no sign that it's stable."}, {"member": "Ti(N(CH3)2)3Cp", "note": "None up to 923 K in rev-vdW-DF2, r²SCAN+rVV10, optB88-vdW and RPBE. The precursor's carbon has no sink in the model's main runs, so any that stays shuts the face, and limits the growth by assumption. A lack of deposition by the precursor alone, or a window's upper end, is therefore no sign that it's stable. In the other limit, if its carbon can also become graphite with no barrier, which may be too easy, the precursor alone first goes on depositing at 575 °C in rev-vdW-DF2."}, {"member": "Ti(N(CH3)2)4", "note": "None up to 923 K in rev-vdW-DF2, r²SCAN+rVV10, optB88-vdW and RPBE. The precursor's carbon has no sink in the model's main runs, so any that stays shuts the face, and limits the growth by assumption. A lack of deposition by the precursor alone, or a window's upper end, is therefore no sign that it's stable. In the other limit, if its carbon can also become graphite with no barrier, which may be too easy, the precursor alone first goes on depositing at 600 °C in rev-vdW-DF2."}, {"member": "TiBr4", "note": "None up to 923 K in RPBE. With shared crowding, 623 K. ", "rev-vdW-DF2": 523.0, "r²SCAN+rVV10": 598.0, "optB88-vdW": 523.0}, {"member": "TiCl4", "note": "None up to 923 K in r²SCAN+rVV10 and RPBE. With shared crowding, 648 K. ", "rev-vdW-DF2": 548.0, "optB88-vdW": 523.0}, {"member": "TiCpCl3", "note": "None up to 923 K in rev-vdW-DF2, r²SCAN+rVV10, optB88-vdW and RPBE. The precursor's carbon has no sink in the model's main runs, so any that stays shuts the face, and limits the growth by assumption. A lack of deposition by the precursor alone, or a window's upper end, is therefore no sign that it's stable. In the other limit, if its carbon can also become graphite with no barrier, which may be too easy, the precursor alone first goes on depositing at 475 °C in rev-vdW-DF2."}, {"member": "TiF4", "note": "None up to 923 K in RPBE. With shared crowding, 548 K. TiF3 leaves as fast as its vapour pressure in the model allows at 375 to 450 °C in r²SCAN+rVV10; 325 to 350 °C in optB88-vdW. That rate is an upper bound, and the pressure can be several powers of ten off, so any etching, onset or end of growth there is unsure. In rev-vdW-DF2 at 350 to 400 °C a dose converts or removes nearly all of the main solid in the one layer within reach, so with a deeper reach it might go on.", "rev-vdW-DF2": 473.0, "r²SCAN+rVV10": 498.0, "optB88-vdW": 423.0}, {"member": "TiI4", "note": "With shared crowding, 573 K. ", "rev-vdW-DF2": 498.0, "r²SCAN+rVV10": 573.0, "optB88-vdW": 498.0, "RPBE": 848.0}], "agreement": {"margin": 25.0, "all methods but RPBE": {"on_each_member's_sign": {"agree": 4, "disagree": 0}, "on_each_pair's_order": {"agree": 2, "disagree": 0, "too_close_to_tell": 4}}, "all methods": {"on_each_member's_sign": {"agree": 4, "disagree": 0}, "on_each_pair's_order": {"agree": 2, "disagree": 0, "too_close_to_tell": 4}}, "optB88-vdW against rev-vdW-DF2": {"on_each_member's_sign": {"agree": 4, "disagree": 0}, "on_each_pair's_order": {"agree": 2, "disagree": 0, "too_close_to_tell": 4}, "mean_difference": -18.8, "mean_absolute_difference_as_percent_of_the_mean_size": 3.7, "mean_absolute_difference_in_changes_between_members_as_percent_of_their_mean_size": 70.0}, "r²SCAN+rVV10 against rev-vdW-DF2": {"on_each_member's_sign": {"agree": 3, "disagree": 0}, "on_each_pair's_order": {"agree": 1, "disagree": 0, "too_close_to_tell": 2}, "mean_difference": 58.3, "mean_absolute_difference_as_percent_of_the_mean_size": 11.7}}}, {"quantity": "the lowest temperature at which the precursor by itself goes on depositing its metal, or a carbide, nitride, oxide or phosphide of it, in K", "methods_and_checks": ["Our own mean-field simulations of thermal ALD on one face of the film, every 25 °C from 50 to 650 °C, with rate constants from plane-wave DFT: rev-vdW-DF2's structures and vibrations, and each functional's single points. The model has only the film's own surface and buries free carbon only where a quantity says so, so it can miss the decomposition that ends a real window. It assumes that by-products never return, so that an uphill cycle can run, that a dose of Si or B limits itself, and that just one layer of a compound film can react in a cycle, and mixes freely. It also assumes that H and a co-reactant's own species don't crowd the precursor's, though in DFT's layers they do. Many windows rest on that, so a note gives rev-vdW-DF2's value with shared crowding where it differs. Each cycle has its own list of steps, whose choice can change a carbon-bearing precursor's growth hundreds of times, and decide whether there is any. A full layer can jam, since a step's products need their whole size in it, which can give a false lack of growth. Growth counts as the film's where it's near its composition, the precursor doesn't go on depositing with its residues, and no one foreign solid stays favoured, with over one atom a nm² of its foreign elements on the face, through all the doses (in unlimited growth, the precursor's) of the last cycle, or of most of the last ones where they swing. One usually is after some dose, so a real film may be impure. Growth doesn't count as self-limited where a longer dose of the precursor, or of a co-reactant with Al or Zn, was found to raise the deposit steeply, to several layers. All four functionals put every checked deposition from a halide, a carbonyl or RuO4 too far uphill, by about half of its enthalpy's mean size, so a lack of growth, or etching, may be false even where they agree. This model missed our pass mark against published processes (70% of each outcome right, and temperatures within 50 K, better than guessing their median and 75% in order). So did an earlier version, whose cases guided its changes. It ran at its own doses, on flat faces, and is fitted to no case, but wasn't built blind to any. Growth counted, self-limited or not, at any temperature that the paper tried, unless one foreign solid stayed favoured. The figures are rev-vdW-DF2's. Its new cases are too few for a pass. Of 6 processes that grew the metal, it grew it in 3, but all of those are just old cases with one more dose. In 6 that grew an oxide or a nitride, it grew no metal, but nothing else either. For 7 precursors, its temperatures of decomposition were a mean 219 K from the published ones (42% of the absolute temperature; +162 K with its sign), or 120 K (23%; +40 K) if their carbon can become graphite, against 85 K for guessing their median. Many of the published ones are only upper bounds, and one is disputed. On the old cases, which are no test of the changes, it grew the metal in 19 of the 24 that did (RPBE in 4, and rev-vdW-DF2 in 2 if every adsorbate crowds every other), and wrongly in 3 of the 11 that didn't. It was off by 78 K (16%; +58 K) in 18 lowest reported temperatures of growth, against 47 K for guessing, and by 267 K (50%; +255 K) in 8 of decomposition, or 126 K (24%; +37 K) with graphite, against 86 K. Temperatures outside 50 to 650 °C count as those ends, and without graphite 9 of the 15 precursors didn't decompose below 650 °C. Most of the processes that grew the metal burn the ligands of Ru, Rh or Ir, and none confirms the model's growth from a chloride, or of a silicide or an aluminide. The model also missed our pass mark on published processes for Co, Cu, Ni, Pt, W and four nitrides, with no silicide or aluminide among them. They were listed beforehand, but the model was then changed after runs on closely related cycles, and a few weren't calculated. In rev-vdW-DF2 it grew the metal in 13 of 15 that did (7 if every adsorbate crowds every other, and 4 in RPBE), though two of those were only a Cu precursor's own decomposition. The count stayed at 13 until more of nitrogen's steps were added, which made it 14, but that came after these results had been seen, so the gain is no test. It grew the metal in just 2 of 12 more that had been set aside as poorer tests. It grew a conducting nitride in 2 of 10 that did, and only from 450 °C. Of 28 that gave an oxide, another nitride or nothing, it wrongly grew the conductor in 11 (4 with that crowding), and nothing in 14. With O₂ or O₃ as the only co-reactant, all 12 processes of Co, Cu, Ni and W really gave oxides, but it gave the metal in 7. It was off by a mean 122 K (23% of the absolute temperature; +89 K with its sign) in 11 lowest reported temperatures of growth, most of all on the nitrides, against 79 K for guessing their median. In 11 temperatures of decomposition, many only bounds and none on Cu or Ni, it was off by 264 K (51%; +264 K), or 135 K (26%; +84 K) with graphite, against 66 K. Those figures count as 650 °C the 2 that didn't grow below that, and the 7 that didn't decompose (1 with graphite)."], "members": [{"member": "Ti(C6H6)2", "note": "No temperature can be given in r²SCAN+rVV10 and RPBE. With shared crowding, 823 K. Any metal from the precursor by itself grows at this compound face's rates, though it would soon cover the face, so such growth may be false. The precursor's carbon has no sink in the model's main runs, so any that stays shuts the face, and limits the growth by assumption. A lack of deposition by the precursor alone, or a window's upper end, is therefore no sign that it's stable. In the other limit, if its carbon can also become graphite with no barrier, which may be too easy, the precursor alone first goes on depositing at 400 °C in rev-vdW-DF2.", "rev-vdW-DF2": 898.0, "optB88-vdW": 798.0}, {"member": "Ti(CH3)2Cp2", "note": "No temperature can be given in rev-vdW-DF2, r²SCAN+rVV10, optB88-vdW and RPBE. The precursor's carbon has no sink in the model's main runs, so any that stays shuts the face, and limits the growth by assumption. A lack of deposition by the precursor alone, or a window's upper end, is therefore no sign that it's stable. In the other limit, if its carbon can also become graphite with no barrier, which may be too easy, the precursor alone first goes on depositing at 500 °C in rev-vdW-DF2."}, {"member": "Ti(CH3)Cl3", "note": "No temperature can be given in rev-vdW-DF2, r²SCAN+rVV10, optB88-vdW and RPBE. With shared crowding, 598 K. The precursor's carbon has no sink in the model's main runs, so any that stays shuts the face, and limits the growth by assumption. A lack of deposition by the precursor alone, or a window's upper end, is therefore no sign that it's stable. In optB88-vdW the equations couldn't be integrated at some temperatures up to 400 °C, which count as giving no growth. Near or below the simulated amounts of CHC*, DFT's layers rebuild the face or react, so their saturation is unsure, and a real face may go on reacting."}, {"member": "Ti(CH3CH(CH3)O)4", "note": "No temperature can be given in RPBE. With shared crowding, 648 K. Any metal from the precursor by itself grows at this compound face's rates, though it would soon cover the face, so such growth may be false. The precursor's carbon has no sink in the model's main runs, so any that stays shuts the face, and limits the growth by assumption. A lack of deposition by the precursor alone, or a window's upper end, is therefore no sign that it's stable.", "rev-vdW-DF2": 598.0, "r²SCAN+rVV10": 648.0, "optB88-vdW": 698.0}, {"member": "Ti(N(CH3)2)2Cl2", "note": "No temperature can be given in RPBE. With shared crowding, 798 K. Any metal from the precursor by itself grows at this compound face's rates, though it would soon cover the face, so such growth may be false. The precursor's carbon has no sink in the model's main runs, so any that stays shuts the face, and limits the growth by assumption. A lack of deposition by the precursor alone, or a window's upper end, is therefore no sign that it's stable.", "rev-vdW-DF2": 548.0, "r²SCAN+rVV10": 598.0, "optB88-vdW": 548.0}, {"member": "Ti(N(CH3)2)3Cp", "note": "No temperature can be given in rev-vdW-DF2, r²SCAN+rVV10, optB88-vdW and RPBE. The precursor's carbon has no sink in the model's main runs, so any that stays shuts the face, and limits the growth by assumption. A lack of deposition by the precursor alone, or a window's upper end, is therefore no sign that it's stable. In the other limit, if its carbon can also become graphite with no barrier, which may be too easy, the precursor alone first goes on depositing at 575 °C in rev-vdW-DF2."}, {"member": "Ti(N(CH3)2)4", "note": "No temperature can be given in rev-vdW-DF2, r²SCAN+rVV10, optB88-vdW and RPBE. The precursor's carbon has no sink in the model's main runs, so any that stays shuts the face, and limits the growth by assumption. A lack of deposition by the precursor alone, or a window's upper end, is therefore no sign that it's stable. In the other limit, if its carbon can also become graphite with no barrier, which may be too easy, the precursor alone first goes on depositing at 600 °C in rev-vdW-DF2."}, {"member": "TiBr4", "note": "None up to 923 K in rev-vdW-DF2, r²SCAN+rVV10, optB88-vdW and RPBE."}, {"member": "TiCl4", "note": "None up to 923 K in rev-vdW-DF2, r²SCAN+rVV10, optB88-vdW and RPBE."}, {"member": "TiCpCl3", "note": "No temperature can be given in rev-vdW-DF2, r²SCAN+rVV10, optB88-vdW and RPBE. The precursor's carbon has no sink in the model's main runs, so any that stays shuts the face, and limits the growth by assumption. A lack of deposition by the precursor alone, or a window's upper end, is therefore no sign that it's stable. In the other limit, if its carbon can also become graphite with no barrier, which may be too easy, the precursor alone first goes on depositing at 475 °C in rev-vdW-DF2."}, {"member": "TiF4", "note": "None up to 923 K in rev-vdW-DF2, r²SCAN+rVV10, optB88-vdW and RPBE. TiF3 leaves as fast as its vapour pressure in the model allows at 375 to 400 °C in r²SCAN+rVV10; 325 to 350 °C in optB88-vdW. That rate is an upper bound, and the pressure can be several powers of ten off, so any etching, onset or end of growth there is unsure."}, {"member": "TiI4", "note": "None up to 923 K in rev-vdW-DF2, r²SCAN+rVV10, optB88-vdW and RPBE."}], "agreement": {"margin": 25.0, "all methods": {"on_each_member's_sign": {"agree": 3, "disagree": 0}, "on_each_pair's_order": {"agree": 3, "disagree": 0}}, "optB88-vdW against rev-vdW-DF2": {"on_each_member's_sign": {"agree": 3, "disagree": 0}, "on_each_pair's_order": {"agree": 3, "disagree": 0}, "mean_difference": 0.0, "mean_absolute_difference_as_percent_of_the_mean_size": 9.8, "mean_absolute_difference_in_changes_between_members_as_percent_of_their_mean_size": 57.1}, "r²SCAN+rVV10 against rev-vdW-DF2": {"on_each_member's_sign": {"agree": 2, "disagree": 0}, "on_each_pair's_order": {"agree": 1, "disagree": 0}, "mean_difference": 50.0, "mean_absolute_difference_as_percent_of_the_mean_size": 8.7, "mean_absolute_difference_in_changes_between_members_as_percent_of_their_mean_size": 0.0}}}, {"quantity": "the lowest temperature at which one dose of the precursor by itself leaves a C atom a nm² in broken ligands, in K", "methods_and_checks": ["Our own mean-field simulations of thermal ALD on one face of the film, every 25 °C from 50 to 650 °C, with rate constants from plane-wave DFT: rev-vdW-DF2's structures and vibrations, and each functional's single points. The model has only the film's own surface and buries free carbon only where a quantity says so, so it can miss the decomposition that ends a real window. It assumes that by-products never return, so that an uphill cycle can run, that a dose of Si or B limits itself, and that just one layer of a compound film can react in a cycle, and mixes freely. It also assumes that H and a co-reactant's own species don't crowd the precursor's, though in DFT's layers they do. Many windows rest on that, so a note gives rev-vdW-DF2's value with shared crowding where it differs. Each cycle has its own list of steps, whose choice can change a carbon-bearing precursor's growth hundreds of times, and decide whether there is any. A full layer can jam, since a step's products need their whole size in it, which can give a false lack of growth. Growth counts as the film's where it's near its composition, the precursor doesn't go on depositing with its residues, and no one foreign solid stays favoured, with over one atom a nm² of its foreign elements on the face, through all the doses (in unlimited growth, the precursor's) of the last cycle, or of most of the last ones where they swing. One usually is after some dose, so a real film may be impure. Growth doesn't count as self-limited where a longer dose of the precursor, or of a co-reactant with Al or Zn, was found to raise the deposit steeply, to several layers. All four functionals put every checked deposition from a halide, a carbonyl or RuO4 too far uphill, by about half of its enthalpy's mean size, so a lack of growth, or etching, may be false even where they agree. This model missed our pass mark against published processes (70% of each outcome right, and temperatures within 50 K, better than guessing their median and 75% in order). So did an earlier version, whose cases guided its changes. It ran at its own doses, on flat faces, and is fitted to no case, but wasn't built blind to any. Growth counted, self-limited or not, at any temperature that the paper tried, unless one foreign solid stayed favoured. The figures are rev-vdW-DF2's. Its new cases are too few for a pass. Of 6 processes that grew the metal, it grew it in 3, but all of those are just old cases with one more dose. In 6 that grew an oxide or a nitride, it grew no metal, but nothing else either. For 7 precursors, its temperatures of decomposition were a mean 219 K from the published ones (42% of the absolute temperature; +162 K with its sign), or 120 K (23%; +40 K) if their carbon can become graphite, against 85 K for guessing their median. Many of the published ones are only upper bounds, and one is disputed. On the old cases, which are no test of the changes, it grew the metal in 19 of the 24 that did (RPBE in 4, and rev-vdW-DF2 in 2 if every adsorbate crowds every other), and wrongly in 3 of the 11 that didn't. It was off by 78 K (16%; +58 K) in 18 lowest reported temperatures of growth, against 47 K for guessing, and by 267 K (50%; +255 K) in 8 of decomposition, or 126 K (24%; +37 K) with graphite, against 86 K. Temperatures outside 50 to 650 °C count as those ends, and without graphite 9 of the 15 precursors didn't decompose below 650 °C. Most of the processes that grew the metal burn the ligands of Ru, Rh or Ir, and none confirms the model's growth from a chloride, or of a silicide or an aluminide. The model also missed our pass mark on published processes for Co, Cu, Ni, Pt, W and four nitrides, with no silicide or aluminide among them. They were listed beforehand, but the model was then changed after runs on closely related cycles, and a few weren't calculated. In rev-vdW-DF2 it grew the metal in 13 of 15 that did (7 if every adsorbate crowds every other, and 4 in RPBE), though two of those were only a Cu precursor's own decomposition. The count stayed at 13 until more of nitrogen's steps were added, which made it 14, but that came after these results had been seen, so the gain is no test. It grew the metal in just 2 of 12 more that had been set aside as poorer tests. It grew a conducting nitride in 2 of 10 that did, and only from 450 °C. Of 28 that gave an oxide, another nitride or nothing, it wrongly grew the conductor in 11 (4 with that crowding), and nothing in 14. With O₂ or O₃ as the only co-reactant, all 12 processes of Co, Cu, Ni and W really gave oxides, but it gave the metal in 7. It was off by a mean 122 K (23% of the absolute temperature; +89 K with its sign) in 11 lowest reported temperatures of growth, most of all on the nitrides, against 79 K for guessing their median. In 11 temperatures of decomposition, many only bounds and none on Cu or Ni, it was off by 264 K (51%; +264 K), or 135 K (26%; +84 K) with graphite, against 66 K. Those figures count as 650 °C the 2 that didn't grow below that, and the 7 that didn't decompose (1 with graphite)."], "members": [{"member": "Ti(C6H6)2", "note": "None up to 923 K in RPBE. With shared crowding, 648 K. Any metal from the precursor by itself grows at this compound face's rates, though it would soon cover the face, so such growth may be false. The precursor's carbon has no sink in the model's main runs, so any that stays shuts the face, and limits the growth by assumption. A lack of deposition by the precursor alone, or a window's upper end, is therefore no sign that it's stable. In the other limit, if its carbon can also become graphite with no barrier, which may be too easy, the precursor alone first goes on depositing at 400 °C in rev-vdW-DF2.", "rev-vdW-DF2": 623.0, "r²SCAN+rVV10": 673.0, "optB88-vdW": 673.0}, {"member": "Ti(CH3)2Cp2", "note": "None up to 923 K in RPBE. Perhaps lower in rev-vdW-DF2, r²SCAN+rVV10 and optB88-vdW. The precursor's carbon has no sink in the model's main runs, so any that stays shuts the face, and limits the growth by assumption. A lack of deposition by the precursor alone, or a window's upper end, is therefore no sign that it's stable. In the other limit, if its carbon can also become graphite with no barrier, which may be too easy, the precursor alone first goes on depositing at 500 °C in rev-vdW-DF2.", "rev-vdW-DF2": 323.0, "r²SCAN+rVV10": 323.0, "optB88-vdW": 323.0}, {"member": "Ti(CH3)Cl3", "note": "None up to 923 K in RPBE. Perhaps lower in rev-vdW-DF2, r²SCAN+rVV10 and optB88-vdW. With shared crowding, 473 K. The precursor's carbon has no sink in the model's main runs, so any that stays shuts the face, and limits the growth by assumption. A lack of deposition by the precursor alone, or a window's upper end, is therefore no sign that it's stable. In optB88-vdW the equations couldn't be integrated at some temperatures up to 400 °C, which count as giving no growth. Near or below the simulated amounts of CHC*, DFT's layers rebuild the face or react, so their saturation is unsure, and a real face may go on reacting.", "rev-vdW-DF2": 323.0, "r²SCAN+rVV10": 323.0, "optB88-vdW": 323.0}, {"member": "Ti(CH3CH(CH3)O)4", "note": "None up to 923 K in RPBE. Any metal from the precursor by itself grows at this compound face's rates, though it would soon cover the face, so such growth may be false. The precursor's carbon has no sink in the model's main runs, so any that stays shuts the face, and limits the growth by assumption. A lack of deposition by the precursor alone, or a window's upper end, is therefore no sign that it's stable.", "rev-vdW-DF2": 398.0, "r²SCAN+rVV10": 448.0, "optB88-vdW": 448.0}, {"member": "Ti(N(CH3)2)2Cl2", "note": "None up to 923 K in RPBE. Perhaps lower in rev-vdW-DF2, r²SCAN+rVV10 and optB88-vdW. Any metal from the precursor by itself grows at this compound face's rates, though it would soon cover the face, so such growth may be false. The precursor's carbon has no sink in the model's main runs, so any that stays shuts the face, and limits the growth by assumption. A lack of deposition by the precursor alone, or a window's upper end, is therefore no sign that it's stable.", "rev-vdW-DF2": 323.0, "r²SCAN+rVV10": 323.0, "optB88-vdW": 323.0}, {"member": "Ti(N(CH3)2)3Cp", "note": "None up to 923 K in RPBE. Perhaps lower in rev-vdW-DF2, r²SCAN+rVV10 and optB88-vdW. With shared crowding, none. The precursor's carbon has no sink in the model's main runs, so any that stays shuts the face, and limits the growth by assumption. A lack of deposition by the precursor alone, or a window's upper end, is therefore no sign that it's stable. In the other limit, if its carbon can also become graphite with no barrier, which may be too easy, the precursor alone first goes on depositing at 575 °C in rev-vdW-DF2.", "rev-vdW-DF2": 323.0, "r²SCAN+rVV10": 323.0, "optB88-vdW": 323.0}, {"member": "Ti(N(CH3)2)4", "note": "None up to 923 K in RPBE. Perhaps lower in rev-vdW-DF2, r²SCAN+rVV10 and optB88-vdW. The precursor's carbon has no sink in the model's main runs, so any that stays shuts the face, and limits the growth by assumption. A lack of deposition by the precursor alone, or a window's upper end, is therefore no sign that it's stable. In the other limit, if its carbon can also become graphite with no barrier, which may be too easy, the precursor alone first goes on depositing at 600 °C in rev-vdW-DF2.", "rev-vdW-DF2": 323.0, "r²SCAN+rVV10": 323.0, "optB88-vdW": 323.0}, {"member": "TiCpCl3", "note": "None up to 923 K in RPBE. With shared crowding, 798 K. The precursor's carbon has no sink in the model's main runs, so any that stays shuts the face, and limits the growth by assumption. A lack of deposition by the precursor alone, or a window's upper end, is therefore no sign that it's stable. In the other limit, if its carbon can also become graphite with no barrier, which may be too easy, the precursor alone first goes on depositing at 475 °C in rev-vdW-DF2.", "rev-vdW-DF2": 598.0, "r²SCAN+rVV10": 598.0, "optB88-vdW": 573.0}], "agreement": {"margin": 25.0, "all methods": {"on_each_member's_sign": {"agree": 8, "disagree": 0}, "on_each_pair's_order": {"agree": 17, "disagree": 0, "too_close_to_tell": 11}}, "r²SCAN+rVV10 against rev-vdW-DF2": {"on_each_member's_sign": {"agree": 8, "disagree": 0}, "on_each_pair's_order": {"agree": 17, "disagree": 0, "too_close_to_tell": 11}, "mean_difference": 12.5, "mean_absolute_difference_as_percent_of_the_mean_size": 3.1, "mean_absolute_difference_in_changes_between_members_as_percent_of_their_mean_size": 16.2}, "optB88-vdW against rev-vdW-DF2": {"on_each_member's_sign": {"agree": 8, "disagree": 0}, "on_each_pair's_order": {"agree": 17, "disagree": 0, "too_close_to_tell": 11}, "mean_difference": 9.38, "mean_absolute_difference_as_percent_of_the_mean_size": 3.9, "mean_absolute_difference_in_changes_between_members_as_percent_of_their_mean_size": 20.9}}}, {"quantity": "the lowest temperature at which the precursor by itself goes on depositing if its carbon can also become graphite with no barrier, in K", "methods_and_checks": ["Our own mean-field simulations of thermal ALD on one face of the film, every 25 °C from 50 to 650 °C, with rate constants from plane-wave DFT: rev-vdW-DF2's structures and vibrations, and each functional's single points. The model has only the film's own surface and buries free carbon only where a quantity says so, so it can miss the decomposition that ends a real window. It assumes that by-products never return, so that an uphill cycle can run, that a dose of Si or B limits itself, and that just one layer of a compound film can react in a cycle, and mixes freely. It also assumes that H and a co-reactant's own species don't crowd the precursor's, though in DFT's layers they do. Many windows rest on that, so a note gives rev-vdW-DF2's value with shared crowding where it differs. Each cycle has its own list of steps, whose choice can change a carbon-bearing precursor's growth hundreds of times, and decide whether there is any. A full layer can jam, since a step's products need their whole size in it, which can give a false lack of growth. Growth counts as the film's where it's near its composition, the precursor doesn't go on depositing with its residues, and no one foreign solid stays favoured, with over one atom a nm² of its foreign elements on the face, through all the doses (in unlimited growth, the precursor's) of the last cycle, or of most of the last ones where they swing. One usually is after some dose, so a real film may be impure. Growth doesn't count as self-limited where a longer dose of the precursor, or of a co-reactant with Al or Zn, was found to raise the deposit steeply, to several layers. All four functionals put every checked deposition from a halide, a carbonyl or RuO4 too far uphill, by about half of its enthalpy's mean size, so a lack of growth, or etching, may be false even where they agree. This model missed our pass mark against published processes (70% of each outcome right, and temperatures within 50 K, better than guessing their median and 75% in order). So did an earlier version, whose cases guided its changes. It ran at its own doses, on flat faces, and is fitted to no case, but wasn't built blind to any. Growth counted, self-limited or not, at any temperature that the paper tried, unless one foreign solid stayed favoured. The figures are rev-vdW-DF2's. Its new cases are too few for a pass. Of 6 processes that grew the metal, it grew it in 3, but all of those are just old cases with one more dose. In 6 that grew an oxide or a nitride, it grew no metal, but nothing else either. For 7 precursors, its temperatures of decomposition were a mean 219 K from the published ones (42% of the absolute temperature; +162 K with its sign), or 120 K (23%; +40 K) if their carbon can become graphite, against 85 K for guessing their median. Many of the published ones are only upper bounds, and one is disputed. On the old cases, which are no test of the changes, it grew the metal in 19 of the 24 that did (RPBE in 4, and rev-vdW-DF2 in 2 if every adsorbate crowds every other), and wrongly in 3 of the 11 that didn't. It was off by 78 K (16%; +58 K) in 18 lowest reported temperatures of growth, against 47 K for guessing, and by 267 K (50%; +255 K) in 8 of decomposition, or 126 K (24%; +37 K) with graphite, against 86 K. Temperatures outside 50 to 650 °C count as those ends, and without graphite 9 of the 15 precursors didn't decompose below 650 °C. Most of the processes that grew the metal burn the ligands of Ru, Rh or Ir, and none confirms the model's growth from a chloride, or of a silicide or an aluminide. The model also missed our pass mark on published processes for Co, Cu, Ni, Pt, W and four nitrides, with no silicide or aluminide among them. They were listed beforehand, but the model was then changed after runs on closely related cycles, and a few weren't calculated. In rev-vdW-DF2 it grew the metal in 13 of 15 that did (7 if every adsorbate crowds every other, and 4 in RPBE), though two of those were only a Cu precursor's own decomposition. The count stayed at 13 until more of nitrogen's steps were added, which made it 14, but that came after these results had been seen, so the gain is no test. It grew the metal in just 2 of 12 more that had been set aside as poorer tests. It grew a conducting nitride in 2 of 10 that did, and only from 450 °C. Of 28 that gave an oxide, another nitride or nothing, it wrongly grew the conductor in 11 (4 with that crowding), and nothing in 14. With O₂ or O₃ as the only co-reactant, all 12 processes of Co, Cu, Ni and W really gave oxides, but it gave the metal in 7. It was off by a mean 122 K (23% of the absolute temperature; +89 K with its sign) in 11 lowest reported temperatures of growth, most of all on the nitrides, against 79 K for guessing their median. In 11 temperatures of decomposition, many only bounds and none on Cu or Ni, it was off by 264 K (51%; +264 K), or 135 K (26%; +84 K) with graphite, against 66 K. Those figures count as 650 °C the 2 that didn't grow below that, and the 7 that didn't decompose (1 with graphite)."], "members": [{"member": "Ti(C6H6)2", "note": "No temperature can be given in RPBE. Any metal from the precursor by itself grows at this compound face's rates, though it would soon cover the face, so such growth may be false. The precursor's carbon has no sink in the model's main runs, so any that stays shuts the face, and limits the growth by assumption. A lack of deposition by the precursor alone, or a window's upper end, is therefore no sign that it's stable. In the other limit, if its carbon can also become graphite with no barrier, which may be too easy, the precursor alone first goes on depositing at 400 °C in rev-vdW-DF2.", "rev-vdW-DF2": 673.0, "r²SCAN+rVV10": 698.0, "optB88-vdW": 648.0}, {"member": "Ti(CH3)2Cp2", "note": "No temperature can be given in RPBE. With shared crowding, none. The precursor's carbon has no sink in the model's main runs, so any that stays shuts the face, and limits the growth by assumption. A lack of deposition by the precursor alone, or a window's upper end, is therefore no sign that it's stable. In the other limit, if its carbon can also become graphite with no barrier, which may be too easy, the precursor alone first goes on depositing at 500 °C in rev-vdW-DF2.", "rev-vdW-DF2": 773.0, "r²SCAN+rVV10": 798.0, "optB88-vdW": 748.0}, {"member": "Ti(CH3)Cl3", "note": "No temperature can be given in RPBE. With shared crowding, 498 K. The precursor's carbon has no sink in the model's main runs, so any that stays shuts the face, and limits the growth by assumption. A lack of deposition by the precursor alone, or a window's upper end, is therefore no sign that it's stable. In optB88-vdW the equations couldn't be integrated at some temperatures up to 400 °C, which count as giving no growth. Near or below the simulated amounts of CHC*, DFT's layers rebuild the face or react, so their saturation is unsure, and a real face may go on reacting.", "rev-vdW-DF2": 473.0, "r²SCAN+rVV10": 523.0, "optB88-vdW": 473.0}, {"member": "Ti(CH3CH(CH3)O)4", "note": "No temperature can be given in RPBE. With shared crowding, 498 K. Any metal from the precursor by itself grows at this compound face's rates, though it would soon cover the face, so such growth may be false. The precursor's carbon has no sink in the model's main runs, so any that stays shuts the face, and limits the growth by assumption. A lack of deposition by the precursor alone, or a window's upper end, is therefore no sign that it's stable.", "rev-vdW-DF2": 473.0, "r²SCAN+rVV10": 523.0, "optB88-vdW": 498.0}, {"member": "Ti(N(CH3)2)2Cl2", "note": "No temperature can be given in RPBE. With shared crowding, 798 K. Any metal from the precursor by itself grows at this compound face's rates, though it would soon cover the face, so such growth may be false. The precursor's carbon has no sink in the model's main runs, so any that stays shuts the face, and limits the growth by assumption. A lack of deposition by the precursor alone, or a window's upper end, is therefore no sign that it's stable.", "rev-vdW-DF2": 448.0, "r²SCAN+rVV10": 548.0, "optB88-vdW": 523.0}, {"member": "Ti(N(CH3)2)3Cp", "note": "No temperature can be given in RPBE. With shared crowding, none. The precursor's carbon has no sink in the model's main runs, so any that stays shuts the face, and limits the growth by assumption. A lack of deposition by the precursor alone, or a window's upper end, is therefore no sign that it's stable. In the other limit, if its carbon can also become graphite with no barrier, which may be too easy, the precursor alone first goes on depositing at 575 °C in rev-vdW-DF2.", "rev-vdW-DF2": 848.0, "r²SCAN+rVV10": 923.0, "optB88-vdW": 848.0}, {"member": "Ti(N(CH3)2)4", "note": "No temperature can be given in RPBE. With shared crowding, none. The precursor's carbon has no sink in the model's main runs, so any that stays shuts the face, and limits the growth by assumption. A lack of deposition by the precursor alone, or a window's upper end, is therefore no sign that it's stable. In the other limit, if its carbon can also become graphite with no barrier, which may be too easy, the precursor alone first goes on depositing at 600 °C in rev-vdW-DF2.", "rev-vdW-DF2": 873.0, "r²SCAN+rVV10": 923.0, "optB88-vdW": 898.0}, {"member": "TiCpCl3", "note": "No temperature can be given in RPBE. The precursor's carbon has no sink in the model's main runs, so any that stays shuts the face, and limits the growth by assumption. A lack of deposition by the precursor alone, or a window's upper end, is therefore no sign that it's stable. In the other limit, if its carbon can also become graphite with no barrier, which may be too easy, the precursor alone first goes on depositing at 475 °C in rev-vdW-DF2.", "rev-vdW-DF2": 748.0, "r²SCAN+rVV10": 623.0, "optB88-vdW": 573.0}], "agreement": {"margin": 25.0, "all methods": {"on_each_member's_sign": {"agree": 8, "disagree": 0}, "on_each_pair's_order": {"agree": 22, "disagree": 1, "too_close_to_tell": 5}}, "r²SCAN+rVV10 against rev-vdW-DF2": {"on_each_member's_sign": {"agree": 8, "disagree": 0}, "on_each_pair's_order": {"agree": 22, "disagree": 1, "too_close_to_tell": 5}, "mean_difference": 31.2, "mean_absolute_difference_as_percent_of_the_mean_size": 9.4, "mean_absolute_difference_in_changes_between_members_as_percent_of_their_mean_size": 32.6}, "optB88-vdW against rev-vdW-DF2": {"on_each_member's_sign": {"agree": 8, "disagree": 0}, "on_each_pair's_order": {"agree": 22, "disagree": 1, "too_close_to_tell": 5}, "mean_difference": -12.5, "mean_absolute_difference_as_percent_of_the_mean_size": 6.6, "mean_absolute_difference_in_changes_between_members_as_percent_of_their_mean_size": 36.9}}}, {"quantity": "the width of the film's window of self-limited growth up to 400 °C, in K (25 for each temperature in it)", "methods_and_checks": ["Our own mean-field simulations of thermal ALD on one face of the film, every 25 °C from 50 to 650 °C, with rate constants from plane-wave DFT: rev-vdW-DF2's structures and vibrations, and each functional's single points. The model has only the film's own surface and buries free carbon only where a quantity says so, so it can miss the decomposition that ends a real window. It assumes that by-products never return, so that an uphill cycle can run, that a dose of Si or B limits itself, and that just one layer of a compound film can react in a cycle, and mixes freely. It also assumes that H and a co-reactant's own species don't crowd the precursor's, though in DFT's layers they do. Many windows rest on that, so a note gives rev-vdW-DF2's value with shared crowding where it differs. Each cycle has its own list of steps, whose choice can change a carbon-bearing precursor's growth hundreds of times, and decide whether there is any. A full layer can jam, since a step's products need their whole size in it, which can give a false lack of growth. Growth counts as the film's where it's near its composition, the precursor doesn't go on depositing with its residues, and no one foreign solid stays favoured, with over one atom a nm² of its foreign elements on the face, through all the doses (in unlimited growth, the precursor's) of the last cycle, or of most of the last ones where they swing. One usually is after some dose, so a real film may be impure. Growth doesn't count as self-limited where a longer dose of the precursor, or of a co-reactant with Al or Zn, was found to raise the deposit steeply, to several layers. All four functionals put every checked deposition from a halide, a carbonyl or RuO4 too far uphill, by about half of its enthalpy's mean size, so a lack of growth, or etching, may be false even where they agree. This model missed our pass mark against published processes (70% of each outcome right, and temperatures within 50 K, better than guessing their median and 75% in order). So did an earlier version, whose cases guided its changes. It ran at its own doses, on flat faces, and is fitted to no case, but wasn't built blind to any. Growth counted, self-limited or not, at any temperature that the paper tried, unless one foreign solid stayed favoured. The figures are rev-vdW-DF2's. Its new cases are too few for a pass. Of 6 processes that grew the metal, it grew it in 3, but all of those are just old cases with one more dose. In 6 that grew an oxide or a nitride, it grew no metal, but nothing else either. For 7 precursors, its temperatures of decomposition were a mean 219 K from the published ones (42% of the absolute temperature; +162 K with its sign), or 120 K (23%; +40 K) if their carbon can become graphite, against 85 K for guessing their median. Many of the published ones are only upper bounds, and one is disputed. On the old cases, which are no test of the changes, it grew the metal in 19 of the 24 that did (RPBE in 4, and rev-vdW-DF2 in 2 if every adsorbate crowds every other), and wrongly in 3 of the 11 that didn't. It was off by 78 K (16%; +58 K) in 18 lowest reported temperatures of growth, against 47 K for guessing, and by 267 K (50%; +255 K) in 8 of decomposition, or 126 K (24%; +37 K) with graphite, against 86 K. Temperatures outside 50 to 650 °C count as those ends, and without graphite 9 of the 15 precursors didn't decompose below 650 °C. Most of the processes that grew the metal burn the ligands of Ru, Rh or Ir, and none confirms the model's growth from a chloride, or of a silicide or an aluminide. The model also missed our pass mark on published processes for Co, Cu, Ni, Pt, W and four nitrides, with no silicide or aluminide among them. They were listed beforehand, but the model was then changed after runs on closely related cycles, and a few weren't calculated. In rev-vdW-DF2 it grew the metal in 13 of 15 that did (7 if every adsorbate crowds every other, and 4 in RPBE), though two of those were only a Cu precursor's own decomposition. The count stayed at 13 until more of nitrogen's steps were added, which made it 14, but that came after these results had been seen, so the gain is no test. It grew the metal in just 2 of 12 more that had been set aside as poorer tests. It grew a conducting nitride in 2 of 10 that did, and only from 450 °C. Of 28 that gave an oxide, another nitride or nothing, it wrongly grew the conductor in 11 (4 with that crowding), and nothing in 14. With O₂ or O₃ as the only co-reactant, all 12 processes of Co, Cu, Ni and W really gave oxides, but it gave the metal in 7. It was off by a mean 122 K (23% of the absolute temperature; +89 K with its sign) in 11 lowest reported temperatures of growth, most of all on the nitrides, against 79 K for guessing their median. In 11 temperatures of decomposition, many only bounds and none on Cu or Ni, it was off by 264 K (51%; +264 K), or 135 K (26%; +84 K) with graphite, against 66 K. Those figures count as 650 °C the 2 that didn't grow below that, and the 7 that didn't decompose (1 with graphite)."], "members": [{"member": "Ti(C6H6)2", "note": "Any metal from the precursor by itself grows at this compound face's rates, though it would soon cover the face, so such growth may be false. The precursor's carbon has no sink in the model's main runs, so any that stays shuts the face, and limits the growth by assumption. A lack of deposition by the precursor alone, or a window's upper end, is therefore no sign that it's stable. In the other limit, if its carbon can also become graphite with no barrier, which may be too easy, the precursor alone first goes on depositing at 400 °C in rev-vdW-DF2.", "rev-vdW-DF2": 0.0, "r²SCAN+rVV10": 0.0, "optB88-vdW": 0.0, "RPBE": 0.0}, {"member": "Ti(CH3)2Cp2", "note": "The precursor's carbon has no sink in the model's main runs, so any that stays shuts the face, and limits the growth by assumption. A lack of deposition by the precursor alone, or a window's upper end, is therefore no sign that it's stable. In the other limit, if its carbon can also become graphite with no barrier, which may be too easy, the precursor alone first goes on depositing at 500 °C in rev-vdW-DF2.", "rev-vdW-DF2": 0.0, "r²SCAN+rVV10": 0.0, "optB88-vdW": 0.0, "RPBE": 0.0}, {"member": "Ti(CH3)Cl3", "note": "The precursor's carbon has no sink in the model's main runs, so any that stays shuts the face, and limits the growth by assumption. A lack of deposition by the precursor alone, or a window's upper end, is therefore no sign that it's stable. In optB88-vdW the equations couldn't be integrated at some temperatures up to 400 °C, which count as giving no growth. Near or below the simulated amounts of CHC*, DFT's layers rebuild the face or react, so their saturation is unsure, and a real face may go on reacting.", "rev-vdW-DF2": 0.0, "r²SCAN+rVV10": 0.0, "optB88-vdW": 0.0, "RPBE": 0.0}, {"member": "Ti(CH3CH(CH3)O)4", "note": "Any metal from the precursor by itself grows at this compound face's rates, though it would soon cover the face, so such growth may be false. The precursor's carbon has no sink in the model's main runs, so any that stays shuts the face, and limits the growth by assumption. A lack of deposition by the precursor alone, or a window's upper end, is therefore no sign that it's stable.", "rev-vdW-DF2": 0.0, "r²SCAN+rVV10": 0.0, "optB88-vdW": 0.0, "RPBE": 0.0}, {"member": "Ti(N(CH3)2)2Cl2", "note": "Any metal from the precursor by itself grows at this compound face's rates, though it would soon cover the face, so such growth may be false. The precursor's carbon has no sink in the model's main runs, so any that stays shuts the face, and limits the growth by assumption. A lack of deposition by the precursor alone, or a window's upper end, is therefore no sign that it's stable.", "rev-vdW-DF2": 0.0, "r²SCAN+rVV10": 0.0, "optB88-vdW": 0.0, "RPBE": 0.0}, {"member": "Ti(N(CH3)2)3Cp", "note": "The precursor's carbon has no sink in the model's main runs, so any that stays shuts the face, and limits the growth by assumption. A lack of deposition by the precursor alone, or a window's upper end, is therefore no sign that it's stable. In the other limit, if its carbon can also become graphite with no barrier, which may be too easy, the precursor alone first goes on depositing at 575 °C in rev-vdW-DF2.", "rev-vdW-DF2": 0.0, "r²SCAN+rVV10": 0.0, "optB88-vdW": 0.0, "RPBE": 0.0}, {"member": "Ti(N(CH3)2)4", "note": "The precursor's carbon has no sink in the model's main runs, so any that stays shuts the face, and limits the growth by assumption. A lack of deposition by the precursor alone, or a window's upper end, is therefore no sign that it's stable. In the other limit, if its carbon can also become graphite with no barrier, which may be too easy, the precursor alone first goes on depositing at 600 °C in rev-vdW-DF2.", "rev-vdW-DF2": 0.0, "r²SCAN+rVV10": 0.0, "optB88-vdW": 0.0, "RPBE": 0.0}, {"member": "TiBr4", "note": "With shared crowding, 75 K. ", "RPBE": 0.0}, {"member": "TiCl4", "note": "With shared crowding, 50 K. ", "r²SCAN+rVV10": 0.0, "RPBE": 0.0}, {"member": "TiCpCl3", "note": "The precursor's carbon has no sink in the model's main runs, so any that stays shuts the face, and limits the growth by assumption. A lack of deposition by the precursor alone, or a window's upper end, is therefore no sign that it's stable. In the other limit, if its carbon can also become graphite with no barrier, which may be too easy, the precursor alone first goes on depositing at 475 °C in rev-vdW-DF2.", "rev-vdW-DF2": 0.0, "r²SCAN+rVV10": 0.0, "optB88-vdW": 0.0, "RPBE": 0.0}, {"member": "TiF4", "note": "TiF3 leaves as fast as its vapour pressure in the model allows at 375 to 450 °C in r²SCAN+rVV10; 325 to 350 °C in optB88-vdW. That rate is an upper bound, and the pressure can be several powers of ten off, so any etching, onset or end of growth there is unsure. In rev-vdW-DF2 at 350 to 400 °C a dose converts or removes nearly all of the main solid in the one layer within reach, so with a deeper reach it might go on.", "RPBE": 0.0}, {"member": "TiI4", "RPBE": 0.0}]}]}